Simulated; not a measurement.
{"formula": "CaCm(PO4)2", "space_group": "P-1", "property": "orbital make-up of the electronic states", "method": {"name": "r²SCAN, with Löwdin's projections of the states", "program": "our DFT code", "known_error": "In our tests on 61 crystals, our DFT code and VASP agreed within 0.05 eV on a centre and 1 point on a share nine times in ten, but another choice of orbitals often changes a share by 10 to 60% of itself, and typically moves a centre by 0.1 eV, or by 0.3 for an early metal's d and 0.7 for a metal's p."}, "notes": ["Our DFT code projects the states on free atoms' orbitals, made orthogonal by Löwdin's method, and our own script averages over energy, so counts and shares are approximate.", "A shell's centre is the mean energy of the middle 80% of its filled states, over all its element's atoms, and its marks are the means around their 10% and 90% points. Its count includes its share of the bonds, so a formally empty shell has one too.", "What a shell has below the lowest energy that is counted, as in the 2s bands of N, O and F, is left out, so its count can be short.", "Energies are from the Fermi level, and states are counted down to −12 eV. A shell may have gaps between its marks, so its centre is a mean and needn't be a level. Weight in a distant band can pull a mark far out, and the centre too.", "In reality the 5f states of Cm are much changed by spin–orbit coupling and by correlation, which are left out, so their figures are only a rough guide.", "Densities of states are of both spins, and are converged to about 5%, except beside narrow peaks and in dips. Those at the Fermi level are averaged over about 0.1 eV, so beside a steep edge they take in its tail.", "The rest of the states lies in shells that aren't named, such as most elements' outer s, or in no orbital, as between the atoms. Most metals' empty p shells aren't projected on, so their neighbours' counts and shares take in part of that weight.", "The empty d shell of Ca is projected on for the shares, and not for the counts.", "The d shells of Ca and Cm are wide enough to take in part of the neighbours' states, so their weight in the filled states and at the Fermi level can be too high.", "The remaining notes are on the crystal's structure and ground state.", "Nearly all the compounds of Cm from which the hull is built are copies of like elements' compounds, so a missing competing phase is likelier than usual.", "A partly filled 5f shell has several states in r²SCAN, and a calculation can end in one that is up to 0.1 eV per atom above the lowest, with another gap and another ranking of the magnetic orders.", "The ground state's moments on curium are the spins alone, without the orbital moments that spin–orbit coupling brings. The real moments on curium, and their order, may be quite different, or they may vanish.", "r²SCAN can choose the wrong magnetic order in a metal."], "values": {"filled_shells": {"Cm 6d": {"electrons_per_atom": 1.2, "centre_eV": -3.65, "lower_mark_eV": -6.4, "upper_mark_eV": -1.0}, "Cm 5f": {"electrons_per_atom": 6.9, "centre_eV": -1.26, "lower_mark_eV": -2.3, "upper_mark_eV": -0.5}, "P 3p": {"electrons_per_atom": 1.0, "centre_eV": -4.99, "lower_mark_eV": -5.7, "upper_mark_eV": -3.1}, "O 2p": {"electrons_per_atom": 5.0, "centre_eV": -2.73, "lower_mark_eV": -5.8, "upper_mark_eV": -0.6}}, "states_at_the_fermi_level_per_eV_per_atom": 0.41, "mean_states_per_eV_per_atom_in_ranges_from_the_fermi_level": {"−1.5 to 0 eV": 0.93, "−0.3 to 0 eV": 0.47, "0 to 0.3 eV": 0.28, "0 to 1.5 eV": 0.056}, "shares_at_the_fermi_level_percent": {"O 2p": 80, "Cm 5f": 17, "Cm 6d": 1, "Ca 3d": 1, "the rest": 1}, "states_at_the_fermi_level_per_eV_per_atom_of_its_element": {"Ca 3d": 0.033, "Cm 6d": 0.046, "Cm 5f": 0.86, "P 3p": 0.005, "O 2p": 0.49}}, "structure": {"cell": {"a": 6.385, "b": 6.643, "c": 6.898, "alpha": 88.9, "beta": 88.74, "gamma": 76.45}, "sites": [["Ca", "2i", 0.0887, 0.2218, 0.1482], ["Cm", "2i", 0.3913, 0.2748, 0.6645], ["P", "2i", 0.1157, 0.6964, 0.3403], ["P", "2i", 0.3916, 0.8012, 0.8347], ["O", "2i", -0.0054, 0.3872, 0.8256], ["O", "2i", 0.0607, 0.2434, 0.5019], ["O", "2i", 0.2014, 0.9811, 0.8866], ["O", "2i", 0.22, 0.8751, 0.2804], ["O", "2i", 0.2946, 0.6165, 0.7969], ["O", "2i", 0.3148, 0.532, 0.4088], ["O", "2i", 0.4359, 0.25, 0.0091], ["O", "2i", 0.5019, 0.1231, 0.3477]], "relaxed_in": "r²SCAN", "starting_structure": "a guess, made by putting other elements into another crystal's structure, with its cell estimated from like compounds, by learned potentials and a fit to DFT's volumes"}, "ground_state": {"method": "r²SCAN", "program": "our DFT code", "energy_above_hull_meV_per_atom": 80, "magnetic_order": "ferromagnetic"}, "notes_on_the_results": {"notes": ["Within 1.5 eV of the Fermi level the density of states, per eV and atom and averaged over about 0.1 eV, is highest (1.28) at −1.20 eV. Within 1.5 eV of the Fermi level it is lowest (0.000) at the upper end of that range.", "The remaining notes are on the crystal's structure and ground state.", "The ground state's Fermi level lies about 0.2 eV below a gap of about 3.7 eV, with 2 holes between them for every 24 atoms. r²SCAN puts the filled 5f levels of curium too high and the empty ones too low, which can close a gap, and then makes its magnetic order unreliable. Such salts are usually insulators, so the real crystal may well have a gap."]}, "run_times": {"this_property": ["Our DFT code, r²SCAN single point with density of states, 2 runs (24 atoms, 180 k-points, 1,100-point k-mesh for the density of states, spin-polarised): 16 to 18 min each on 16 vCPUs (Intel Xeon).", "Of these, the runs added for the analysis of the shells (methods run: r²SCAN) used 4.8 vCPU-hours.", "Of these, the runs added for the analysis of the Fermi level (methods run: r²SCAN) used 4.4 vCPU-hours.", "A calculation may also rest on runs that weren't added for it."]}}